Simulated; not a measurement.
{"material": "Cmm2 V₂MoO₈(010) on P6₃/mmc WS₂(0001)", "family": "junctions of semiconductors and insulators", "design": {"substrate": "WS2", "film": "V2MoO8", "fit": 1}, "method": "One abrupt interface between two stoichiometric slabs in vacuum, at 0 K, with the film strained to the substrate. Indices are on the axes of each space group's standard setting. Each crystal was relaxed beforehand in r²SCAN+rVV10 in VASP. The learned potential PET-MAD ranked its faces and endings, and with D3 chose the arrangement, and but for magnetic metals and some other magnets set the film's thinning and inner displacements and each slab's far face, which DFT holds as they are. r²SCAN+rVV10 in our DFT code (PAW, 480 eV, dipole correction) relaxed up to 6 Å on each side of the interface, and the same atoms of each slab alone, for up to three pairs of endings. The values are those of the pair with the highest work of separation less the cost of its two cuts, which is the potential's less what the bare slabs gain in DFT. Band edges are those of the unstrained bulk crystals in HSE06, plus any spin–orbit shift from r²SCAN in VASP, lined up by the atoms' potentials in each slab's middle, and followed to the interface along any field there.", "check_against_measurements": {"summary": "The valence offsets were compared with published measurements on 103 pairs, whatever face was measured, and the conduction offsets on 40, many of them derived from measured gaps. They were 0.91 and 0.93 eV off (root mean square). Half of the valence offsets were within 0.38 eV, but 19 missed by over 1 eV, and the worst by 3.9 eV. Sorted afterwards, those with a face that is said to be made neutral by a partly filled plane, or with a warning of a field, did no better than predicting no change, and those with a gap of over 6 eV were about 1.2 eV off. The work and the dipole are unchecked. About a fifth of the library was added after this comparison: most of its magnets, ordered alloys and semimetals, every crystal of over 24 atoms, and those with Pr, Nd or a noble gas.", "properties": {"valence offset": {"bar": "missed, with a mean error in a change of 0.92 eV, against a bar of 0.35 and 1.76 for predicting no change", "least_change_taken_as_resolved": "0.95 eV"}, "conduction offset": {"bar": "missed, with a mean error in a change of 0.70 eV, against a bar of 0.35 and 1.42 for predicting no change", "least_change_taken_as_resolved": "0.95 eV"}}}, "known_limit": "Our DFT code often warns that a k-mesh, which is shifted off Γ, lacks the crystal's symmetry. For 107 bulk crystals with that warning, the HSE06 gaps were within 0.1 eV of VASP's. Its effect on the slabs is untested.", "warnings": ["Nothing tests how far the two crystals would react in time, or whether this interface could be grown. Other faces, endings or oxygen contents can give very different values."], "caution": "Some of these results are doubtful; see the notes after them.", "substrate": {"formula": "WS2", "space_group": "P6_3/mmc", "lattice_lengths_A": [3.167, 3.167, 12.419], "face": "(0001)", "cells_in_the_ending": 1, "outer_planes_before_relaxing": "S, W at 1.6 Å", "on_the_relaxed_bare_face": "each element's outermost atom lies at a depth of 0.0 Å for S and 1.6 Å for W", "hse06_gap_eV": 1.5, "r2scan_rvv10_gap_without_spin_orbit_coupling_eV": 1.11, "spin_orbit_coupling_included": true, "bare_ionisation_energy_eV": 5.45, "bare_electron_affinity_eV": 3.95}, "film": {"formula": "V2MoO8", "space_group": "Cmm2", "lattice_lengths_A": [3.654, 19.198, 3.999], "face": "(010)", "cells_in_the_ending": 1, "outer_planes_before_relaxing": "O, VO at 0.4 Å, O at 2.1 Å", "on_the_relaxed_bare_face": "each element's outermost atom lies at a depth of 0.0 Å for O, 1.0 Å for V and 4.6 Å for Mo", "note": "The lattice lengths are the unstrained crystal's, and the bare levels the strained film's.", "hse06_gap_eV": 1.95, "r2scan_rvv10_gap_without_spin_orbit_coupling_eV": 1.01, "spin_orbit_coupling_included": true, "bare_ionisation_energy_eV": 8.92, "bare_electron_affinity_eV": 6.98}, "fit": "4 cells of V₂MoO₈(010) on 7 of WS₂(0001), with [201] along [5-4-10], in 60.8 Å² and 216 atoms; the film is strained by +4.8% and −0.7% in the plane and −0.8% along its normal", "values": {"valence_offset_eV": -1.75, "conduction_offset_eV": -1.31, "work_of_separation_J_per_m2": 0.31, "shortest_distance_across_A": 2.92, "interface_dipole_eV": 1.72, "alignment": "staggered (type II), with the lower conduction edge in V₂MoO₈ and the higher valence edge in WS₂"}, "standard_errors": {"valence_offset_eV": 0.2, "conduction_offset_eV": 0.2, "interface_dipole_eV": 0.2}, "definitions": {"valence_offset_eV": "The film's valence edge less the substrate's.", "conduction_offset_eV": "The film's conduction edge less the substrate's.", "work_of_separation_J_per_m2": "The energy to part the interface into two relaxed slabs, with the film still strained.", "shortest_distance_across_A": "The shortest distance between an atom of the substrate and one of the film.", "interface_dipole_eV": "How far joining raises the film's levels against the substrate's, from where a common vacuum level puts them.", "standard_errors": "Rough allowances for tied endings, a field in a slab, charge in r²SCAN's bands or a semimetal's gap on the k-mesh. They aren't statistical, and leave out the method's own error."}, "search": ["the learned potential PET-MAD, with D3's dispersion, relaxed 32 placings, and has a work of separation of 0.44 J/m² for this one", "WS₂ ends, before relaxing and in one cell of its face, in S, W at 1.6 Å", "V₂MoO₈ ends, before relaxing and in one cell of its face, in O, VO at 0.4 Å, O at 2.1 Å"], "other_endings": [], "bonding": "shortest distance across 2.92 Å (O–S, the film's atom first); contacts within 1.17 times their covalent radii and 0.7 Å of both atoms' shortest: none", "structure": {"cell_A": [[-1.584, 8.229, 0.0], [-6.335, -5.486, 0.0], [0.0, 0.0, 64.8]], "symbols": "S W S S W S S W S S W S S W S S W S S W S S W S S W S S W S S W S S W S S W S S W S S W S S W S S W S S W S S W S S W S S W S S W S S W S S W S S W S S W S S W S S W S O V O O Mo O O O O V O O V O O Mo O O O O V O O V O O Mo O O O O V O O V O O Mo O O O O V O O V O O Mo O O O O V O O V O O Mo O O O O V O O V O O Mo O O O O V O O V O O Mo O O O O V O O V O O Mo O O O O V O O V O O Mo O O O O V O O V O O Mo O O O O V O O V O O Mo O O O O V O", "substrate_atoms": 84, "positions_from_the_learned_potential_A": [[-3.17, -1.83, 6.56], [-4.75, -0.92, 8.12], [-3.17, -1.83, 9.69], [-4.75, -0.91, 12.74], [-3.17, -1.83, 14.3], [-4.75, -0.91, 15.86], [-3.17, -1.83, 18.95], [-4.75, -0.91, 20.51], [-3.17, -1.83, 22.07], [-3.16, 0.01, 25.08], [-1.57, -0.91, 26.63], [-3.16, -0.0, 28.2], [-4.75, 0.91, 6.56], [-6.34, 1.83, 8.12], [-4.75, 0.91, 9.69], [-6.33, 1.83, 12.74], [-4.75, 0.91, 14.3], [-6.33, 1.83, 15.86], [-4.75, 0.91, 18.95], [-6.33, 1.83, 20.51], [-4.75, 0.91, 22.07], [-4.74, 2.74, 25.08], [-3.15, 1.84, 26.65], [-4.74, 2.77, 28.2], [-1.58, 0.91, 6.56], [-3.17, 1.83, 8.12], [-1.58, 0.91, 9.69], [-3.17, 1.83, 12.74], [-1.58, 0.91, 14.3], [-3.17, 1.83, 15.86], [-1.58, 0.91, 18.95], [-3.17, 1.83, 20.51], [-1.58, 0.91, 22.07], [-1.58, 2.75, 25.08], [-6.32, -3.65, 26.63], [-1.56, 2.75, 28.2], [-3.17, 3.66, 6.56], [-4.75, 4.57, 8.12], [-3.17, 3.66, 9.69], [-4.75, 4.57, 12.74], [-3.17, 3.66, 14.3], [-4.75, 4.57, 15.86], [-3.17, 3.66, 18.95], [-4.75, 4.57, 20.51], [-3.17, 3.66, 22.07], [-3.15, 5.49, 25.07], [-1.57, 4.58, 26.64], [-3.16, 5.49, 28.18], [-6.33, 3.66, 6.56], [-6.34, -3.66, 8.12], [-6.33, 3.66, 9.69], [-6.33, -3.66, 12.74], [-6.33, 3.66, 14.3], [-6.33, -3.66, 15.86], [-6.33, 3.66, 18.95], [-6.33, -3.66, 20.51], [-6.33, 3.66, 22.07], [-4.74, -2.73, 25.07], [-4.74, 4.57, 26.62], [-4.73, -2.75, 28.17], [-6.33, -1.83, 6.56], [-1.58, 4.57, 8.12], [-6.33, -1.83, 9.69], [-1.58, 4.57, 12.74], [-6.33, -1.83, 14.3], [-1.58, 4.57, 15.86], [-6.33, -1.83, 18.95], [-1.58, 4.57, 20.51], [-6.33, -1.83, 22.07], [-6.32, 0.01, 25.08], [-4.74, -0.91, 26.64], [-6.33, 0.01, 28.2], [-1.58, 6.4, 6.56], [-1.58, -0.92, 8.12], [-1.58, 6.4, 9.69], [-1.58, -0.91, 12.74], [-1.58, 6.4, 14.3], [-1.58, -0.91, 15.86], [-1.58, 6.4, 18.95], [-1.58, -0.91, 20.51], [-1.58, 6.4, 22.07], [-7.9, 2.75, 25.08], [-6.32, 1.83, 26.64], [-6.33, -5.47, 28.2], [-3.68, 3.16, 58.24], [-4.66, 1.42, 57.82], [-0.98, 4.08, 57.99], [-3.23, 4.83, 56.09], [-3.55, 5.03, 54.23], [-1.19, 4.2, 54.22], [-3.74, 3.13, 54.22], [-4.42, 1.4, 52.37], [-1.14, 4.24, 50.69], [-3.68, 4.94, 50.66], [-3.91, 3.15, 50.25], [-3.31, 4.86, 48.68], [-4.27, 3.22, 48.27], [-1.73, 2.53, 48.24], [-3.83, 3.11, 46.56], [-4.22, 3.14, 44.7], [-1.82, 2.42, 44.71], [-3.18, 4.78, 44.7], [-3.83, 3.11, 42.84], [-1.74, 2.52, 41.17], [-4.27, 3.22, 41.14], [-3.31, 4.87, 40.73], [-3.9, 3.15, 39.16], [-4.86, 1.51, 38.75], [-1.14, 4.24, 38.71], [-3.23, 4.82, 37.04], [-3.54, 5.01, 35.18], [-1.18, 4.12, 35.15], [-3.74, 3.16, 35.17], [-4.35, 1.54, 33.3], [-5.81, -1.72, 30.63], [-3.24, 5.27, 31.54], [-2.46, 4.08, 30.86], [-4.86, -0.27, 58.24], [-5.85, -2.01, 57.82], [-2.17, 0.65, 57.99], [-4.42, 1.4, 56.09], [-4.74, 1.6, 54.23], [-2.38, 0.77, 54.22], [-4.93, -0.3, 54.22], [-5.61, -2.03, 52.37], [-2.33, 0.81, 50.69], [-4.86, 1.51, 50.66], [-5.09, -0.28, 50.25], [-4.5, 1.44, 48.68], [-5.46, -0.21, 48.27], [-2.92, -0.9, 48.24], [-5.01, -0.32, 46.56], [-5.41, -0.29, 44.7], [-3.0, -1.01, 44.71], [-4.37, 1.35, 44.7], [-5.01, -0.32, 42.84], [-2.92, -0.9, 41.17], [-5.46, -0.21, 41.14], [-4.5, 1.44, 40.73], [-5.09, -0.28, 39.16], [-6.05, -1.92, 38.75], [-2.33, 0.81, 38.71], [-4.42, 1.39, 37.04], [-4.73, 1.58, 35.18], [-2.42, 0.72, 35.23], [-4.98, -0.31, 35.06], [-5.64, -2.29, 33.29], [-2.06, 1.12, 31.33], [-3.78, 0.74, 31.85], [-3.8, -0.93, 32.16], [-2.49, 6.59, 58.24], [-3.48, 4.85, 57.82], [-6.13, 2.02, 57.99], [-0.46, 0.03, 56.09], [-0.78, 0.23, 54.23], [-6.34, 2.14, 54.22], [-2.55, 6.56, 54.22], [-3.23, 4.82, 52.37], [-6.29, 2.18, 50.69], [-0.9, 0.13, 50.66], [-2.72, 6.58, 50.25], [-0.54, 0.06, 48.68], [-3.08, 6.65, 48.27], [-6.88, 0.47, 48.24], [-2.64, 6.54, 46.56], [-3.03, 6.57, 44.7], [-6.96, 0.36, 44.71], [-0.41, -0.02, 44.7], [-2.64, 6.54, 42.84], [-6.88, 0.47, 41.17], [-3.08, 6.65, 41.14], [-0.54, 0.07, 40.73], [-2.72, 6.58, 39.16], [-3.67, 4.93, 38.75], [-6.29, 2.19, 38.71], [-0.46, 0.02, 37.04], [-0.81, 0.19, 35.25], [-6.32, 2.12, 35.18], [-2.5, 6.54, 35.2], [-3.24, 5.01, 33.26], [-4.78, 1.07, 30.65], [-0.61, 0.24, 31.67], [-2.37, 6.83, 31.04], [-6.05, -3.7, 58.24], [-0.7, 0.05, 57.82], [-3.36, -2.78, 57.99], [-5.6, -2.03, 56.09], [-5.92, -1.83, 54.23], [-3.56, -2.66, 54.22], [-6.12, -3.73, 54.22], [-0.46, 0.02, 52.37], [-3.52, -2.62, 50.69], [-6.05, -1.92, 50.66], [-6.28, -3.71, 50.25], [-5.68, -1.99, 48.68], [-6.64, -3.64, 48.27], [-5.69, 3.9, 48.24], [-6.2, -3.75, 46.56], [-6.59, -3.72, 44.7], [-5.78, 3.79, 44.71], [-5.56, -2.08, 44.7], [-6.2, -3.75, 42.84], [-5.7, 3.9, 41.17], [-6.64, -3.64, 41.14], [-5.69, -1.99, 40.73], [-6.28, -3.71, 39.16], [-0.9, 0.13, 38.75], [-3.51, -2.62, 38.71], [-5.61, -2.04, 37.04], [-5.91, -1.9, 35.16], [-3.55, -2.66, 35.2], [-6.12, -3.8, 35.23], [-0.55, 0.02, 33.32], [-4.9, 5.14, 30.97], [-4.9, -2.45, 31.69], [-5.62, -4.3, 31.28]], "relaxed_positions_A": [[-3.17, -1.83, 6.56], [-4.75, -0.92, 8.12], [-3.17, -1.83, 9.69], [-4.75, -0.91, 12.74], [-3.17, -1.83, 14.3], [-4.75, -0.91, 15.86], [-3.17, -1.83, 18.95], [-4.75, -0.91, 20.51], [-3.17, -1.83, 22.07], [-3.16, 0.01, 25.11], [-1.57, -0.91, 26.66], [-3.15, -0.0, 28.23], [-4.75, 0.91, 6.56], [-6.34, 1.83, 8.12], [-4.75, 0.91, 9.69], [-6.33, 1.83, 12.74], [-4.75, 0.91, 14.3], [-6.33, 1.83, 15.86], [-4.75, 0.91, 18.95], [-6.33, 1.83, 20.51], [-4.75, 0.91, 22.07], [-4.73, 2.74, 25.11], [-3.15, 1.83, 26.67], [-4.74, 2.76, 28.23], [-1.58, 0.91, 6.56], [-3.17, 1.83, 8.12], [-1.58, 0.91, 9.69], [-3.17, 1.83, 12.74], [-1.58, 0.91, 14.3], [-3.17, 1.83, 15.86], [-1.58, 0.91, 18.95], [-3.17, 1.83, 20.51], [-1.58, 0.91, 22.07], [-1.57, 2.75, 25.11], [-6.32, -3.65, 26.66], [-1.56, 2.75, 28.23], [-3.17, 3.66, 6.56], [-4.75, 4.57, 8.12], [-3.17, 3.66, 9.69], [-4.75, 4.57, 12.74], [-3.17, 3.66, 14.3], [-4.75, 4.57, 15.86], [-3.17, 3.66, 18.95], [-4.75, 4.57, 20.51], [-3.17, 3.66, 22.07], [-3.15, 5.49, 25.1], [-1.57, 4.57, 26.67], [-3.16, 5.49, 28.21], [-6.33, 3.66, 6.56], [-6.34, -3.66, 8.12], [-6.33, 3.66, 9.69], [-6.33, -3.66, 12.74], [-6.33, 3.66, 14.3], [-6.33, -3.66, 15.86], [-6.33, 3.66, 18.95], [-6.33, -3.66, 20.51], [-6.33, 3.66, 22.07], [-4.74, -2.73, 25.1], [-4.74, 4.57, 26.65], [-4.73, -2.75, 28.2], [-6.33, -1.83, 6.56], [-1.58, 4.57, 8.12], [-6.33, -1.83, 9.69], [-1.58, 4.57, 12.74], [-6.33, -1.83, 14.3], [-1.58, 4.57, 15.86], [-6.33, -1.83, 18.95], [-1.58, 4.57, 20.51], [-6.33, -1.83, 22.07], [-6.32, 0.01, 25.11], [-4.74, -0.91, 26.67], [-6.33, 0.01, 28.23], [-1.58, 6.4, 6.56], [-1.58, -0.92, 8.12], [-1.58, 6.4, 9.69], [-1.58, -0.91, 12.74], [-1.58, 6.4, 14.3], [-1.58, -0.91, 15.86], [-1.58, 6.4, 18.95], [-1.58, -0.91, 20.51], [-1.58, 6.4, 22.07], [-7.9, 2.75, 25.11], [-6.32, 1.83, 26.67], [-6.32, -5.48, 28.22], [-3.72, 3.16, 58.3], [-4.71, 1.42, 57.88], [-1.03, 4.08, 58.06], [-3.28, 4.83, 56.16], [-3.6, 5.03, 54.29], [-1.24, 4.2, 54.29], [-3.79, 3.13, 54.29], [-4.47, 1.4, 52.43], [-1.19, 4.24, 50.76], [-3.72, 4.94, 50.72], [-3.95, 3.15, 50.32], [-3.36, 4.87, 48.75], [-4.32, 3.22, 48.34], [-1.78, 2.53, 48.3], [-3.87, 3.11, 46.63], [-4.27, 3.14, 44.77], [-1.86, 2.42, 44.77], [-3.23, 4.78, 44.77], [-3.87, 3.11, 42.91], [-1.78, 2.52, 41.23], [-4.32, 3.22, 41.2], [-3.36, 4.87, 40.79], [-3.95, 3.15, 39.23], [-4.91, 1.51, 38.82], [-1.19, 4.24, 38.78], [-3.28, 4.82, 37.11], [-3.55, 5.05, 35.24], [-1.18, 4.16, 35.18], [-3.75, 3.18, 35.23], [-4.34, 1.52, 33.38], [-5.8, -1.74, 30.72], [-3.25, 5.28, 31.59], [-2.46, 4.06, 30.97], [-4.91, -0.27, 58.3], [-5.9, -2.01, 57.88], [-2.22, 0.65, 58.06], [-4.47, 1.4, 56.16], [-4.78, 1.6, 54.29], [-2.43, 0.77, 54.29], [-4.98, -0.3, 54.29], [-5.66, -2.03, 52.43], [-2.38, 0.81, 50.76], [-4.91, 1.51, 50.72], [-5.14, -0.28, 50.32], [-4.55, 1.44, 48.75], [-5.5, -0.21, 48.34], [-2.97, -0.9, 48.3], [-5.06, -0.32, 46.63], [-5.45, -0.29, 44.77], [-3.05, -1.01, 44.77], [-4.42, 1.35, 44.77], [-5.06, -0.32, 42.91], [-2.97, -0.9, 41.23], [-5.51, -0.21, 41.2], [-4.55, 1.44, 40.79], [-5.14, -0.28, 39.23], [-6.1, -1.92, 38.82], [-2.37, 0.81, 38.78], [-4.47, 1.39, 37.11], [-4.72, 1.62, 35.24], [-2.43, 0.77, 35.28], [-4.98, -0.3, 35.13], [-5.65, -2.3, 33.38], [-2.07, 1.1, 31.38], [-3.78, 0.7, 31.92], [-3.79, -0.97, 32.26], [-2.54, 6.59, 58.3], [-3.52, 4.85, 57.88], [-6.18, 2.02, 58.06], [-0.51, 0.03, 56.16], [-0.83, 0.23, 54.29], [-6.38, 2.14, 54.29], [-2.6, 6.56, 54.29], [-3.28, 4.82, 52.43], [-6.34, 2.18, 50.76], [-0.95, 0.14, 50.72], [-2.77, 6.58, 50.32], [-0.59, 0.06, 48.75], [-3.13, 6.65, 48.34], [-6.93, 0.47, 48.3], [-2.69, 6.54, 46.63], [-3.08, 6.57, 44.77], [-7.01, 0.36, 44.77], [-0.46, -0.02, 44.77], [-2.69, 6.54, 42.91], [-6.93, 0.47, 41.23], [-3.13, 6.65, 41.2], [-0.59, 0.07, 40.79], [-2.76, 6.58, 39.23], [-3.72, 4.93, 38.82], [-6.33, 2.19, 38.78], [-0.51, 0.02, 37.11], [-0.82, 0.23, 35.31], [-6.33, 2.14, 35.21], [-2.51, 6.55, 35.3], [-3.29, 5.03, 33.33], [-4.8, 1.02, 30.75], [-0.62, 0.22, 31.73], [-2.37, 6.82, 31.09], [-6.1, -3.7, 58.3], [-0.75, 0.05, 57.88], [-3.41, -2.78, 58.06], [-5.65, -2.03, 56.16], [-5.97, -1.83, 54.29], [-3.61, -2.66, 54.29], [-6.17, -3.73, 54.29], [-0.51, 0.02, 52.43], [-3.57, -2.62, 50.76], [-6.1, -1.92, 50.72], [-6.33, -3.71, 50.32], [-5.73, -1.99, 48.75], [-6.69, -3.64, 48.34], [-5.74, 3.9, 48.3], [-6.25, -3.75, 46.63], [-6.64, -3.72, 44.77], [-5.82, 3.79, 44.77], [-5.61, -2.08, 44.77], [-6.25, -3.75, 42.91], [-5.74, 3.9, 41.23], [-6.69, -3.64, 41.2], [-5.74, -1.99, 40.79], [-6.33, -3.71, 39.23], [-0.95, 0.13, 38.82], [-3.56, -2.61, 38.78], [-5.66, -2.04, 37.11], [-5.91, -1.85, 35.22], [-3.57, -2.63, 35.26], [-6.14, -3.79, 35.3], [-0.6, -0.02, 33.39], [-4.9, 5.14, 31.02], [-4.9, -2.49, 31.76], [-5.62, -4.32, 31.38]], "largest_force_eV_per_A": 0.036}, "notes_on_the_results": {"warnings": ["In the slab of V₂MoO₈, the elements' potentials have shifted from the bulk's by amounts that differ by 0.28 eV, and their mean places its edges.", "In r²SCAN's narrower gaps the two crystals' bands overlap, so charge that passes between them may make the offsets too small.", "The joined cell has rearranged, moving an atom of S in WS₂ by 1.9 Å and an atom of O in V₂MoO₈ by 2.2 Å, and another search could end elsewhere.", "Alone, the slab of WS₂ has rearranged, moving an atom of S by 1.8 Å, much as in the joined cell. Its bare levels are that slab's, and the work is measured against it.", "Alone, the slab of V₂MoO₈ has rearranged, moving an atom of O by 2.2 Å, much as in the joined cell. Its bare levels are that slab's, and the work is measured against it."]}, "run_times": ["structure search with the learned potential PET-MAD and D3 (216 atoms): 780 s on 16 vCPUs (AMD EPYC).", "r²SCAN+rVV10 potentials and edges of a bulk crystal in our DFT code, 2 runs (6 to 11 atoms): 7 to 14 s each on 16 vCPUs (AMD EPYC, Intel Xeon).", "HSE06 band edges of a bulk crystal in our DFT code, 2 runs (6 to 11 atoms): 10 to 19 s each on 16 vCPUs (AMD EPYC, Intel Xeon).", "r²SCAN+rVV10 relaxation of a slab in our DFT code, 3 runs (84 to 216 atoms): 43 to 585 s each on 16 vCPUs (Intel Xeon).", "r²SCAN+rVV10 single point of a slab in our DFT code (216 atoms): 274 s on 60 vCPUs (Intel Xeon).", "r²SCAN+rVV10 single point of a slab in our DFT code, 2 runs (84 to 132 atoms): 110 to 305 s each on 16 vCPUs (Intel Xeon)."]}